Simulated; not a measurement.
{"formula": "Ba3HfF10", "space_group": "Cmcm", "property": "Bader charges", "method": {"name": "r²SCAN, with Bader's analysis of the density", "program": "our DFT code", "known_error": "In our tests on over 100 crystals, our DFT code's and VASP's mean charges of an element differed by 0.01 e in the median, and by about 0.3 e at most, in perchlorates, where our DFT code's match a calculation with all the electrons."}, "notes": ["Sites are numbered by element in the order of the structure's list, and are given only where an element's atoms differ by 0.05 e or more.", "A Bader charge is not an oxidation state: in a salt it's usually smaller, and in an alloy it also counts how the atoms share the space.", "Our own script averages the atoms' charges, and gives any maximum of the density on a bond between two like atoms of a non-metal or metalloid to those atoms.", "The values leave out spin–orbit coupling.", "The remaining notes are on the crystal's structure and ground state.", "The gap of a halide in r²SCAN is typically 25 to 35% too narrow, by our tests."], "structure": {"cell": {"a": 10.964, "b": 13.302, "c": 6.084}, "sites": [["Ba", "4c", 0, 0.1117, 0.25], ["Ba", "8g", 0.2133, 0.3884, 0.25], ["Hf", "4c", 0, 0.68, 0.25], ["F", "8e", 0.1387, 0, 0], ["F", "8f", 0, 0.3976, 0.0394], ["F", "8g", 0.1621, 0.5961, 0.25], ["F", "16h", 0.1165, 0.2315, 0.5412]], "relaxed_in": "r²SCAN", "starting_structure": "a guess, made by putting other elements into another crystal's structure, and relaxing or resizing it with learned potentials"}, "values": {"mean_charges_e": {"Ba": 1.74, "Hf": 2.92, "F": -0.81}, "charges_of_unlike_sites_e": {"F1": -0.85, "F2": -0.78, "F3": -0.8, "F4": -0.82}, "mean_basin_volumes_Å3": {"Ba": 23.5, "Hf": 9.3, "F": 14.1}}, "ground_state": {"method": "r²SCAN", "program": "our DFT code", "energy_above_hull_meV_per_atom": 4, "magnetic_order": "none"}, "run_times": {"this_property": ["Our DFT code, r²SCAN single point with Bader charges (28 atoms, 90 k-points): 15 s on 16 vCPUs (AMD EPYC)."]}}